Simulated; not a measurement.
{"formula": "Fr2NaI", "space_group": "P4/mmm", "property": "orbital make-up of the electronic states", "method": {"name": "r²SCAN+rVV10, with Löwdin's projections of the states", "program": "our DFT code", "known_error": "In our tests on 61 crystals, our DFT code and VASP agreed within 0.05 eV on a centre and 1 point on a share nine times in ten, but another choice of orbitals often changes a share by 10 to 60% of itself, and typically moves a centre by 0.1 eV, or by 0.3 for an early metal's d and 0.7 for a metal's p."}, "notes": ["Our DFT code projects the states on free atoms' orbitals, made orthogonal by Löwdin's method, and our own script averages over energy, so counts and shares are approximate.", "A shell's centre is the mean energy of the middle 80% of its filled states, over all its element's atoms, and its marks are the means around their 10% and 90% points. Its count includes its share of the bonds, so a formally empty shell has one too.", "Energies are from the Fermi level, and states are counted down to −17 eV. A shell may have gaps between its marks, so its centre is a mean and needn't be a level. Weight in a distant band can pull a mark far out, and the centre too.", "Densities of states are of both spins, and are converged to about 5%, except beside narrow peaks and in dips. Those at the Fermi level are averaged over about 0.1 eV, so beside a steep edge they take in its tail.", "The empty d shell of Fr isn't projected on, though those of Ca, Sr and Ba are. So the other atoms' figures take in part of that weight, and can read up to about a fifth higher than they would beside one of those three.", "These states are calculated without spin–orbit coupling, which would split I 5p.", "The remaining notes are on the crystal's structure and ground state.", "Nearly all the compounds of Fr from which the hull is built are copies of like elements' compounds, so a missing competing phase is likelier than usual."], "caution": "Some of these results are doubtful; see the notes after them.", "values": {"filled_shells": {"I 5p": {"electrons_per_atom": 5.7, "centre_eV": -4.5, "lower_mark_eV": -4.8, "upper_mark_eV": -4.1}}, "states_at_the_fermi_level_per_eV_per_atom": 0.33, "mean_states_per_eV_per_atom_in_ranges_from_the_fermi_level": {"−1.5 to 0 eV": 0.28, "−0.3 to 0 eV": 0.24, "0 to 0.3 eV": 0.45, "0 to 1.5 eV": 0.69}, "shares_at_the_fermi_level_percent": {"I 5p": 3, "the rest": 97}, "states_at_the_fermi_level_per_eV_per_atom_of_its_element": {"I 5p": 0.041}}, "structure": {"cell": {"a": 4.726, "c": 10.664}, "sites": [["Fr", "2g", 0, 0, 0.2905], ["Na", "1c", 0.5, 0.5, 0], ["I", "1d", 0.5, 0.5, 0.5]], "relaxed_in": "r²SCAN+rVV10", "starting_structure": "a guess, made by putting other elements into another crystal's structure, with its cell estimated from like compounds, by learned potentials and a fit to DFT's volumes"}, "ground_state": {"method": "r²SCAN+rVV10", "program": "our DFT code", "energy_above_hull_meV_per_atom": 59, "magnetic_order": "none"}, "notes_on_the_results": {"notes": ["Within 1.5 eV of the Fermi level the density of states, per eV and atom and averaged over about 0.1 eV, is highest (1.01) at the upper end of that range. Within 1.5 eV of the Fermi level it is lowest (0.23) at −0.20 eV.", "The rest of the states lies in shells that aren't named, such as most elements' outer s, or in no orbital, as between the atoms. At the Fermi level it is so large that the named shells are a poor description. Most metals' empty p shells aren't projected on, so their neighbours' counts and shares take in part of that weight."]}, "run_times": {"this_property": ["Our DFT code, r²SCAN+rVV10 single point with density of states (4 atoms, 256 k-points, 1,372-point k-mesh for the density of states): 87 s on 4 vCPUs (Intel Xeon)."]}}